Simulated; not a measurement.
{"formula": "Rb2Cu2VTe4", "space_group": "C222", "property": "orbital make-up of the electronic states", "method": {"name": "r²SCAN+rVV10, with Löwdin's projections of the states", "program": "our DFT code", "known_error": "In our tests on 61 crystals, our DFT code and VASP agreed within 0.05 eV on a centre and 1 point on a share nine times in ten, but another choice of orbitals often changes a share by 10 to 60% of itself, and typically moves a centre by 0.1 eV, or by 0.3 for an early metal's d and 0.7 for a metal's p."}, "notes": ["Our DFT code projects the states on free atoms' orbitals, made orthogonal by Löwdin's method, and our own script averages over energy, so counts and shares are approximate.", "A shell's centre is the mean energy of the middle 80% of its filled states, over all its element's atoms, and its marks are the means around their 10% and 90% points. Its count includes its share of the bonds, so a formally empty shell has one too.", "Energies are from the Fermi level, and states are counted down to −12 eV, or −17 for Rb 4p, V 3d, Te 5s and Te 5p. A shell may have gaps between its marks, so its centre is a mean and needn't be a level. Weight in a distant band can pull a mark far out, and the centre too.", "Densities of states are of both spins, and are converged to about 5%, except beside narrow peaks and in dips. Those at the Fermi level are averaged over about 0.1 eV, so beside a steep edge they take in its tail.", "The empty d shell of Rb isn't projected on, though those of Ca, Sr and Ba are. So the other atoms' figures take in part of that weight, and can read up to about a fifth higher than they would beside one of those three.", "The rest of the states lies in shells that aren't named, such as most elements' outer s, or in no orbital, as between the atoms. Most metals' empty p shells aren't projected on, so their neighbours' counts and shares take in part of that weight.", "These states are calculated without spin–orbit coupling, which would split Rb 4p and Te 5p.", "The remaining notes are on the crystal's structure and ground state.", "r²SCAN+rVV10 can give a metal moments that are too large, or that the real one lacks, and can choose the wrong order."], "caution": "The crystal's structure or ground state is in some doubt; see the notes after the results.", "values": {"filled_shells": {"Rb 4p": {"electrons_per_atom": 6.0, "centre_eV": -12.01, "lower_mark_eV": -12.3, "upper_mark_eV": -11.5}, "Cu 3d": {"electrons_per_atom": 9.8, "centre_eV": -2.67, "lower_mark_eV": -3.7, "upper_mark_eV": -1.4}, "V 3d": {"electrons_per_atom": 3.9, "centre_eV": -1.94, "lower_mark_eV": -4.3, "upper_mark_eV": -0.2}, "Te 5s": {"electrons_per_atom": 1.8, "centre_eV": -11.38, "lower_mark_eV": -12.3, "upper_mark_eV": -9.3}, "Te 5p": {"electrons_per_atom": 4.8, "centre_eV": -2.92, "lower_mark_eV": -4.6, "upper_mark_eV": -1.0}}, "states_at_the_fermi_level_per_eV_per_atom": 0.28, "mean_states_per_eV_per_atom_in_ranges_from_the_fermi_level": {"−1.5 to 0 eV": 0.53, "−0.3 to 0 eV": 0.32, "0 to 0.3 eV": 0.31, "0 to 1.5 eV": 0.38}, "shares_at_the_fermi_level_percent": {"V 3d": 54, "Te 5p": 32, "Cu 3d": 9, "Te 5s": 1, "the rest": 4}, "states_at_the_fermi_level_per_eV_per_atom_of_its_element": {"Cu 3d": 0.12, "V 3d": 1.38, "Te 5s": 0.005, "Te 5p": 0.2}}, "structure": {"cell": {"a": 6.123, "b": 14.312, "c": 6.124}, "sites": [["Rb", "4k", 0.25, 0.25, 0.252], ["Cu", "2a", 0, 0, 0], ["Cu", "2c", 0.5, 0, 0.5], ["V", "2b", 0, 0.5, 0], ["Te", "8l", 0.2481, 0.3998, 0.7524]], "relaxed_in": "r²SCAN+rVV10", "starting_structure": "a guess, made by putting other elements into another crystal's structure, and relaxing or resizing it with learned potentials"}, "ground_state": {"method": "r²SCAN+rVV10", "program": "our DFT code", "energy_above_hull_meV_per_atom": 0, "magnetic_order": "ferromagnetic", "kind_of_order_is_decided_in_this_method": false}, "notes_on_the_results": {"notes": ["Within 1.5 eV of the Fermi level the density of states, per eV and atom and averaged over about 0.1 eV, is highest (0.92) at −0.90 eV. Within 1.5 eV of the Fermi level it is lowest (0.093) at +0.45 eV.", "The remaining notes are on the crystal's structure and ground state.", "The magnetic order is undecided, since the lowest states are too close to rank with confidence."]}, "run_times": {"this_property": ["Our DFT code, r²SCAN+rVV10 single point with density of states (9 atoms, 294 k-points, 1,584-point k-mesh for the density of states, spin-polarised): 4.0 min on 16 vCPUs (Intel Xeon)."]}}